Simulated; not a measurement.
{"series": "Adsorption of the chlorosilanes on β-Si₃N₄(0001) with 6.0 Cl and 6.0 NH per nm²", "what_changes": "the number of Cl", "about": "These values are gathered from the members' own records, and the series may have further members that aren't given here. A pair of members is compared in the methods that have both. The methods disagree on it if two put it in opposite orders, each by more than any stated margin, and it's otherwise too close to tell if one is within that margin. Signs are counted likewise. A percentage is null where the mean size is within the margin. Agreement between methods doesn't show that they're right.", "quantities": [{"quantity": "adsorption energy, in eV", "methods_and_checks": ["Plane-wave PAW DFT, with one adsorbate in a periodic slab's cell. A learned potential proposed the poses, r²SCAN+rVV10 relaxed the best, and the other functionals took its lowest structure, which they relaxed again on metals and left as it was elsewhere, so another form may be lower in them. Each value is for the lowest structure found in which the adsorbate stays whole, counted from the clean slab and the free adsorbate, and is negative for binding. A member that reacted in every start, or in effect in its lowest structure, is missing. Reactions weren't searched for and no barrier was calculated, so a member with no remark on a lower product may be only metastable too. Members can also differ in their cell, as each one's coverage shows, and unlike surfaces in their slab's thickness and in how fully they're ended."], "members": [{"member": "SiH4", "note": "0.7 per nm²; no bond to the surface; its class is unchecked against measurements", "r²SCAN+rVV10": -0.14, "rev-vdW-DF2": -0.14, "RPBE-D3": -0.16, "HSE06-D3": -0.2, "ωB97M-V": -0.17}, {"member": "SiH2Cl2", "note": "0.7 per nm²; no bond to the surface; its class is unchecked against measurements", "r²SCAN+rVV10": -0.24, "rev-vdW-DF2": -0.22, "RPBE-D3": -0.23, "HSE06-D3": -0.31, "ωB97M-V": -0.27}, {"member": "SiCl4", "note": "0.7 per nm²; no bond to the surface; its class is unchecked against measurements", "r²SCAN+rVV10": -0.31, "rev-vdW-DF2": -0.29, "RPBE-D3": -0.3, "HSE06-D3": -0.41, "ωB97M-V": -0.36}], "agreement": {"margin": 0.05, "all methods": {"on_each_member's_sign": {"agree": 3, "disagree": 0}, "on_each_pair's_order": {"agree": 3, "disagree": 0}}, "rev-vdW-DF2 against r²SCAN+rVV10": {"on_each_member's_sign": {"agree": 3, "disagree": 0}, "on_each_pair's_order": {"agree": 3, "disagree": 0}, "mean_difference": 0.0133, "mean_absolute_difference_as_percent_of_the_mean_size": 5.8, "mean_absolute_difference_in_changes_between_members_as_percent_of_their_mean_size": 11.8}, "RPBE-D3 against r²SCAN+rVV10": {"on_each_member's_sign": {"agree": 3, "disagree": 0}, "on_each_pair's_order": {"agree": 3, "disagree": 0}, "mean_difference": 0.0, "mean_absolute_difference_as_percent_of_the_mean_size": 5.8, "mean_absolute_difference_in_changes_between_members_as_percent_of_their_mean_size": 17.6}, "HSE06-D3 against r²SCAN+rVV10": {"on_each_member's_sign": {"agree": 3, "disagree": 0}, "on_each_pair's_order": {"agree": 3, "disagree": 0}, "mean_difference": -0.0767, "mean_absolute_difference_as_percent_of_the_mean_size": 33.3, "mean_absolute_difference_in_changes_between_members_as_percent_of_their_mean_size": 23.5}, "ωB97M-V against r²SCAN+rVV10": {"on_each_member's_sign": {"agree": 3, "disagree": 0}, "on_each_pair's_order": {"agree": 3, "disagree": 0}, "mean_difference": -0.0367, "mean_absolute_difference_as_percent_of_the_mean_size": 15.9, "mean_absolute_difference_in_changes_between_members_as_percent_of_their_mean_size": 11.8}}}]}